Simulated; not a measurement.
{"formula": "Y2S3", "space_group": "P2_1/m", "property": "effective masses", "method": {"name": "r²SCAN without spin–orbit coupling or phonons, as the bare bands' conductivity masses, averaged over each edge's carriers at 300 K", "program": "The DFT code and BoltzTraP2 26.3.1", "known_error": "In our tests against HSE06 with spin–orbit coupling, r²SCAN's mean masses were 8% off for the electrons of 12 semiconductors and 13% off for the holes of nine, which were mostly too light."}, "notes": ["A carrier's mass is the harmonic mean over directions.", "The distance to the next band is the least at one k-point, among the states within 0.1 eV of the edge.", "The remaining notes are on the crystal's structure and ground state.", "A crystal with this formula and space group has been made, but this one began from another, predicted structure, and needn't have the same arrangement of atoms.", "The gap in r²SCAN is typically 20 to 30% too narrow, by our tests."], "caution": "The crystal's structure or ground state is in some doubt; see the notes after the results.", "values": {"electron_mass_mₑ": 0.8, "electron_masses_by_direction_mₑ": {"along b": 0.44, "at 3° from the normal to the ab plane": 0.97, "at 3° from a": 2.2}, "electron_density_of_states_mass_mₑ": 0.96, "effective_density_of_conduction_states_at_300_K_per_cm3": 2.4e+19, "conduction_bottom_at": "Γ", "distance_to_the_next_conduction_band_eV": 0.51, "hole_mass_mₑ": 0.82, "hole_masses_by_direction_mₑ": {"along [10−1]": 0.37, "along b": 1.9, "at 2° from [101]": 2.3}, "hole_density_of_states_mass_mₑ": 1.2, "effective_density_of_valence_states_at_300_K_per_cm3": 3.4e+19, "valence_top_at": "Γ", "distance_to_the_next_valence_band_eV": 0.36}, "structure": {"cell": {"a": 11.019, "b": 3.946, "c": 11.288, "beta": 108.66}, "sites": [["Y", "2e", 0.0441, 0.25, 0.1899], ["Y", "2e", 0.1612, 0.25, 0.5838], ["Y", "2e", 0.4327, 0.25, 0.3315], ["Y", "2e", 0.6826, 0.25, 0.0036], ["S", "2e", 0.1106, 0.25, 0.9622], ["S", "2e", 0.3984, 0.25, 0.5634], ["S", "2e", 0.477, 0.25, 0.1128], ["S", "2e", 0.7452, 0.25, 0.7768], ["S", "2e", 0.8094, 0.25, 0.2509], ["S", "2e", 0.9185, 0.25, 0.5982]], "relaxed_in": "r²SCAN", "starting_structure": "a guess, made by putting other elements into another crystal's structure, and relaxing or resizing it with learned potentials"}, "ground_state": {"method": "r²SCAN", "program": "dft", "energy_above_hull_meV_per_atom": 16, "magnetic_order": "none"}, "notes_on_the_results": {"notes": ["The remaining notes are on the crystal's structure and ground state.", "The crystal lies 16 meV per atom above another structure of this formula, one built by analogy with a form of Tm₂S₃, in space group Ia-3."]}, "run_times": {"this_property": ["r²SCAN single point with band energies, 6 runs (20 atoms, 20 k-points): from 11 s (bands at 39 k-points) to 65 s (bands at 320 k-points) on 16 vCPUs (Intel Xeon), summing to 3.3 min.", "BoltzTraP2, band interpolation and Boltzmann transport (20 atoms, 5 bands, 596 irreducible k-points): 12 s on 4 vCPUs (AMD EPYC).", "Together these used 54 vCPU-minutes."]}}